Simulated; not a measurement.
{"subject": "Segregation of Cl to the Σ13 (320)[001] symmetric tilt boundary of Cu (fcc)", "series": ["Guests at the Σ13 (320)[001] symmetric tilt boundary of Cu (fcc), in which the guest changes", "Cl at the grain boundaries of Cu (fcc), in which the boundary changes", "Cl at the Σ13 (320)[001] symmetric tilt boundary of fcc metals, in which the host changes"], "method": "Plane-wave PAW r²SCAN, at a cutoff of 450 eV, with no spin–orbit coupling, zero-point energy or entropy. The periodic cell has 150 sites and one guest for every 0.69 nm² of the boundary, 8.4 Å from its images. Its size is fixed, and its second boundary, whose atoms are held, is 12.6 Å away. The learned potential PET-MAD proposed forms at the boundary from 58 starts. r²SCAN relaxed 7 of those forms, mostly the likeliest to be lowest. The perfect crystal, in a cell of 108 sites, was searched likewise. The starts had the guest both on sites and in holes, and an atom that it replaces goes to the perfect crystal. A guest beside a vacancy wasn't tried, and a large one may lie lower there. Relaxations ran to 0.015 eV/Å, looser than the program's default, on 6 k-points with a Gaussian smearing of 0.25 eV. Each energy is a single point on 35 k-points, at a smearing of 0.15 eV, with a search for lower electronic states, extrapolated to no smearing. In those the program solves a few k-points and interpolates to the rest, which isn't its default, and the search's trials take a coarser mesh. The other cells' meshes are about as dense. The other methods are such single points on r²SCAN's lowest structures, scaled to their own volume of Cu: PBEsol (390 eV, lengths × 0.9964) and RPBE (390 eV, lengths × 1.0269). Neighbours are an element's atoms up to 1.25 times as far as its nearest. A segregation energy is a form's energy less that of the guest's lowest form in the perfect crystal, so a negative one means that the boundary binds it. Whether the guest would dissolve or precipitate isn't tested.", "known_errors": "In our tests on 14 cases in metals, twice the area moved the lowest segregation energy by 0.04 eV on average (6% of the mean size, and at most 0.20 eV), and the change in the work of separation by 0.05 eV on average (5% of the mean size, and at most 0.39 eV). Harder searches on other potentials found a form over 0.05 eV lower, in the bulk or at the boundary, in none of 40 random cases, and on the faces in 1 of 40.", "lab_check": "This sort missed its lab check, of segregation energies in metals. Differences between guests' enthalpies in one metal were off by 0.43 eV, or 139% of their measured size. The median of three of our higher-energy boundaries stood for a polycrystal. Ours is the lowest site's energy at 0 K, while a measurement is made hot, and averages over many sites.", "clean_boundary": {"method": "r²SCAN", "crystal": "fcc", "sigma": 13, "disorientation_deg": 22.62, "energy_J_m2": 0.842, "excess_volume_A": 0.23, "work_of_separation_J_m2": 3.01, "roomiest_hole_radius_A": 1.97, "roomiest_hole_radius_in_the_bulk_A": 1.79, "repeat_in_coincidence_cells": 1, "found_by": "A search of 3,648 trials on interatomic potentials, ranked by the learned PET-MAD, varied the grains' slide, the boundary's number of atoms and its repeat, at the crystal's composition. r²SCAN relaxed the lowest candidates, and this is the lowest of those that ended soundly, or the simplest that ties with it. Another form lies within 3% of its energy."}, "in_the_perfect_crystal": [{"form": "in place of Cu", "r²SCAN": {"site_without_the_guest": {"neighbours": "12 Cu at a mean 2.53 Å", "Voronoi_volume_A3": 11.4}, "guest_to_neighbours_A": {"Cu": [2.61, 2.61, 2.61, 2.61, 2.61, 2.61, 2.61, 2.61, 2.61, 2.61, 2.61, 2.62]}, "guest_Voronoi_volume_A3": 12.6, "largest_move_of_the_host_A": 0.09, "guest_Bader_charge_e": -0.61}}], "at_the_boundary": [{"form": "in place of Cu, 1.0 Å from the plane", "such_places_per_nm2": 8.68, "r²SCAN": {"site_without_the_guest": {"neighbours": "11 Cu at a mean 2.56 Å", "Voronoi_volume_A3": 12.5}, "guest_off_that_site_A": 0.78, "guest_to_neighbours_A": {"Cu": [2.33, 2.42, 2.42, 2.51, 2.51, 2.81, 2.82, 2.9]}, "guest_Voronoi_volume_A3": 14.2, "largest_move_of_the_host_A": 0.28, "guest_Bader_charge_e": -0.61, "segregation_energy_eV": -1.0}}, {"form": "in place of Cu, on the plane (the roomiest site)", "such_places_per_nm2": 4.34, "r²SCAN": {"site_without_the_guest": {"neighbours": "13 Cu at a mean 2.68 Å", "Voronoi_volume_A3": 13.4}, "guest_off_that_site_A": 0.57, "guest_to_neighbours_A": {"Cu": [2.46, 2.46, 2.47, 2.47, 2.76, 2.76, 2.92, 2.93, 3.05, 3.05]}, "guest_Voronoi_volume_A3": 15.3, "largest_move_of_the_host_A": 0.2, "guest_Bader_charge_e": -0.59, "segregation_energy_eV": -0.99}}, {"form": "in place of Cu, 0.9 Å from the plane (the tightest site)", "such_places_per_nm2": 8.68, "r²SCAN": {"site_without_the_guest": {"neighbours": "10 Cu at a mean 2.46 Å", "Voronoi_volume_A3": 11.3}, "guest_off_that_site_A": 0.69, "guest_to_neighbours_A": {"Cu": [2.22, 2.3, 2.31, 2.31, 2.57]}, "guest_Voronoi_volume_A3": 13.4, "largest_move_of_the_host_A": 0.32, "guest_Bader_charge_e": -0.62, "segregation_energy_eV": -0.98}}, {"form": "near a site of Cu, whose atom it has pushed into a hole, on the plane", "such_places_per_nm2": 4.34, "r²SCAN": {"site_without_the_guest": {"neighbours": "13 Cu at a mean 2.68 Å", "Voronoi_volume_A3": 13.4}, "guest_off_that_site_A": 0.87, "guest_to_neighbours_A": {"Cu": [2.38, 2.38, 2.45, 2.45, 2.63, 2.75, 2.75, 2.95]}, "guest_Voronoi_volume_A3": 14.5, "largest_move_of_the_host_but_for_the_pushed_atom_A": 0.53, "guest_Bader_charge_e": -0.6, "segregation_energy_eV": -0.78}}, {"form": "in place of Cu, 0.7 Å from the plane", "such_places_per_nm2": 8.68, "r²SCAN": {"site_without_the_guest": {"neighbours": "12 Cu at a mean 2.56 Å", "Voronoi_volume_A3": 11.8}, "guest_off_that_site_A": 0.88, "guest_to_neighbours_A": {"Cu": [2.29, 2.33, 2.46, 2.47, 2.71, 2.72, 2.78, 2.8]}, "guest_Voronoi_volume_A3": 14.0, "largest_move_of_the_host_A": 0.38, "guest_Bader_charge_e": -0.63, "segregation_energy_eV": -0.71}}], "lowest_form": {"segregation_energy_eV": {"r²SCAN": -1.0, "PBEsol": -0.88, "RPBE": -0.85}, "agreement": "The methods agree on the sign. In r²SCAN, PBEsol and RPBE the boundary binds the guest. They span 0.15 eV, or 15% of the largest."}, "cohesion": {"method": "The cell is parted at the weakest cut that was found for the clean boundary (others may be as weak) by 13 Å of vacuum, with a dipole correction, and relaxed. The change in the work of separation is the guest's energy on the faces less that in its lowest form at the boundary (Rice and Wang's measure), so a positive one strengthens it and a negative one embrittles it. This is ideal brittle parting, with no plasticity, and it matters only as far as the guest gathers there. r²SCAN relaxed 5 of the potential's forms on the faces.", "lab_check": "This sort passed its lab check, of the sign of a guest's effect on cohesion in metals. Most of those measurements are loose, and the size of the change is unchecked.", "with_the_guest_in_its_lowest_form_on_or_just_under_either_face": {"form": "added, 1.4 Å beyond the outermost plane of a face", "r²SCAN": {"guest_to_neighbours_A": {"Cu": [2.33, 2.33, 2.46]}, "largest_move_of_the_host_A": 0.09, "guest_Bader_charge_e": -0.58, "change_in_work_function_eV": 0.29, "segregation_energy_eV": -4.16}, "change_in_work_of_separation_eV_per_guest": {"r²SCAN": -3.16, "PBEsol": -3.03, "RPBE": -2.88}, "at_this_coverage": {"r²SCAN": {"J_m2": -0.73, "percent_of_the_clean_work": -24.3}}, "agreement": "The methods agree on the sign. In r²SCAN, PBEsol and RPBE it lowers the work of separation of the boundary. They span 0.28 eV, or 9% of the largest."}, "with_the_guest_left_where_that_cut_finds_it": {"form": "1.4 Å beyond the outermost plane of a face, with one Cu site left empty 2.5 Å away", "r²SCAN": {"site_without_the_guest": {"neighbours": "9 Cu at a mean 2.51 Å"}, "guest_off_that_site_A": 2.48, "guest_to_neighbours_A": {"Cu": [2.24, 2.24]}, "largest_move_of_the_host_A": 0.15, "guest_Bader_charge_e": -0.59, "change_in_work_function_eV": 0.45, "segregation_energy_eV": -3.64}, "change_in_work_of_separation_eV_per_guest": {"r²SCAN": -2.64, "PBEsol": -2.42, "RPBE": -2.52}, "at_this_coverage": {"r²SCAN": {"J_m2": -0.61, "percent_of_the_clean_work": -20.3}}, "agreement": "The methods agree on the sign. In r²SCAN, PBEsol and RPBE it lowers the work of this parting, which isn't the easiest. They span 0.22 eV, or 8% of the largest."}}, "structure": {"about": "The lowest form at the boundary, relaxed in r²SCAN, in Å, from the guest outwards. The boundary is normal to z.", "cell": [[5.363, 6.446, 0.0], [-5.363, 6.446, 0.0], [0.0, 0.0, 25.242]], "atoms": "Cl 0.00 0.00 0.00; Cu 0.00 2.30 -0.34; Cu -2.01 0.70 1.15; Cu 2.01 0.71 1.15; Cu -1.76 -1.79 -0.18; Cu 1.76 -1.79 -0.18; Cu 1.80 1.17 -1.82; Cu -1.80 1.17 -1.82; Cu 0.00 -0.27 2.88; Cu 0.00 2.20 2.31; Cu 0.00 -2.86 -1.50; Cu -1.80 -1.75 2.13; Cu 1.80 -1.75 2.13; Cu 0.00 -3.16 0.99; Cu 1.81 -1.29 -2.51; Cu -1.81 -1.29 -2.51; Cu 0.00 0.18 -3.36; Cu 3.56 -0.27 -0.79; Cu -3.56 -0.27 -0.79; Cu 0.00 2.65 -2.87; Cu -1.81 3.35 1.00; Cu 1.81 3.36 1.00; Cu -3.57 2.15 -0.30; Cu 3.57 2.15 -0.30; Cu -1.80 1.18 3.75; Cu 1.80 1.18 3.75; Cu -1.80 3.67 -1.48; Cu 1.80 3.67 -1.48; Cu 0.00 -2.77 3.45; Cu 0.00 -2.28 -3.91; Cu -3.61 -0.27 2.80; Cu 3.62 -0.26 2.80; Cu 0.00 4.73 -0.14; Cu -3.58 0.19 -3.32; Cu 3.58 0.19 -3.32; Cu 1.78 1.66 -4.31; Cu -1.78 1.66 -4.31; Cu -1.79 -1.25 4.45; Cu 1.80 -1.25 4.45; Cu 1.79 -3.80 -2.86; Cu -1.79 -3.80 -2.86; Cu 0.00 4.67 2.13; Cu -1.76 -4.26 2.30; Cu 1.76 -4.26 2.30; Cu -1.79 -0.79 -4.90; Cu 1.79 -0.79 -4.90; Cu 0.00 0.22 5.33; Cu -1.79 3.66 3.46; Cu 1.79 3.67 3.46; Cu 0.00 2.66 4.84; Cu 0.00 -5.32 -1.74; Cu 0.00 5.16 -2.47; Cu 0.00 0.69 -5.82; Cu 0.00 -5.81 0.99; Cu -1.77 4.15 -3.94; Cu 1.77 4.15 -3.94; Cu 0.00 3.16 -5.36; Cu 0.00 -2.26 5.89; Cu 1.78 -3.77 4.84; Cu -1.78 -3.77 4.84; Cu -3.58 0.22 5.31; Cu 3.58 0.22 5.31; Cu 0.00 -4.78 -4.29; Cu 0.00 -5.26 3.77; Cu 1.79 -3.28 -5.34; Cu -1.79 -3.28 -5.34; Cu 0.00 -1.77 -6.39; Cu -1.79 1.69 6.28; Cu 1.79 1.69 6.28; Cu 0.00 5.19 4.45; Cu 3.58 0.68 -5.79; Cu -3.58 0.68 -5.79; Cu -1.79 -0.77 6.87; Cu 1.79 -0.77 6.87; Cu -1.79 2.18 -6.77; Cu 1.79 2.18 -6.77; Cu 1.79 4.18 5.89; Cu -1.79 4.18 5.89; Cu 0.00 5.66 -4.89; Cu 3.58 -1.77 -6.39; Cu -3.58 -1.77 -6.40; Cu 1.79 -0.30 -7.37; Cu -1.79 -0.30 -7.37; Cu 0.00 0.70 7.77; Cu 0.00 -4.75 6.29; Cu 0.00 3.19 7.32; Cu 0.00 -4.27 -6.76; Cu 1.79 -3.26 7.32; Cu -1.79 -3.26 7.32; Cu 0.00 1.17 -8.21; Cu -1.79 -2.75 -7.83; Cu 1.79 -2.75 -7.83; Cu 0.00 -1.76 8.37; Cu -3.58 0.70 7.77; Cu 3.58 0.70 7.77; Cu 0.00 3.70 -7.84; Cu 0.00 5.67 6.87; Cu 0.00 -1.25 -8.93; Cu -3.58 1.17 -8.20; Cu 3.58 1.17 -8.20; Cu -1.79 2.19 8.74; Cu 1.79 2.19 8.74; Cu -3.57 -1.76 8.36; Cu 3.58 -1.76 8.36; Cu -1.79 -0.29 9.34; Cu 1.79 -0.29 9.34; Cu 0.00 6.15 -7.36; Cu 3.58 -1.25 -8.93; Cu -3.58 -1.25 -8.93; Cu 0.00 -4.25 8.74; Cu -1.79 2.70 -9.19; Cu 1.79 2.70 -9.19; Cu 0.00 -3.75 -9.19; Cu -1.79 0.18 -9.90; Cu 1.79 0.18 -9.90; Cu 0.00 1.18 10.18; Cu 1.79 -2.74 9.81; Cu -1.79 -2.74 9.81; Cu 0.00 3.71 9.80; Cu 0.00 1.68 -10.50; Cu 1.79 -2.24 -10.36; Cu -1.79 -2.24 -10.36; Cu 3.58 1.18 10.18; Cu -3.58 1.18 10.18; Cu 0.00 -1.24 10.90; Cu 0.00 4.21 -10.36; Cu 0.00 6.16 9.34; Cu -3.58 1.68 -10.50; Cu 3.58 1.68 -10.50; Cu 3.58 -1.24 10.90; Cu -3.58 -1.24 10.90; Cu -1.79 2.71 11.16; Cu 1.79 2.71 11.17; Cu 0.00 -0.75 -11.63; Cu 0.00 -6.26 -9.90; Cu 0.00 -3.74 11.17; Cu -1.79 0.18 11.87; Cu 1.79 0.18 11.87; Cu 0.00 -3.42 -11.63; Cu -1.79 3.03 -11.63; Cu 1.79 3.03 -11.63; Cu -3.58 -0.75 -11.63; Cu 3.58 -0.75 -11.63; Cu 0.00 1.68 12.48; Cu 1.79 -2.24 12.34; Cu -1.79 -2.24 12.34; Cu 0.00 4.21 12.34; Cu -3.58 1.68 12.48; Cu 3.58 1.68 12.48; Cu 0.00 -6.26 11.87"}, "run_times": ["relaxations with the learned potential PET-MAD, which propose the guest's sites, 3 runs (108 to 150 atoms): 149 to 545 s each on 16 vCPUs (AMD EPYC).", "r²SCAN relaxation, 4 runs (108 to 109 atoms): 95 to 320 s each on 8 vCPUs (AMD EPYC).", "r²SCAN single point, with a search for lower electronic states, in the DFT code, 3 runs (108 to 150 atoms): 354 to 1,244 s each on 16 vCPUs (AMD EPYC, Intel Xeon).", "r²SCAN single point, with a search for lower electronic states, in the DFT code, 9 runs (108 to 151 atoms): 31 to 77 s each on one H200.", "PBEsol stresses of the perfect crystal, for its lattice, in the DFT code (1 atoms): 4 s on 16 vCPUs (AMD EPYC).", "PBEsol single point, with a search for lower electronic states, in the DFT code, 2 runs (108 atoms): 428 to 451 s each on 8 vCPUs (AMD EPYC).", "RPBE stresses of the perfect crystal, for its lattice, in the DFT code (1 atoms): 5 s on 16 vCPUs (AMD EPYC).", "RPBE single point, with a search for lower electronic states, in the DFT code, 2 runs (108 atoms): 426 to 662 s each on 8 vCPUs (AMD EPYC).", "r²SCAN relaxation, 15 runs (150 to 151 atoms): 143 to 595 s each on 16 vCPUs (AMD EPYC, Intel Xeon).", "PBEsol single point, with a search for lower electronic states, in the DFT code, 5 runs (150 to 151 atoms): 22 to 35 s each on one H200.", "RPBE single point, with a search for lower electronic states, in the DFT code, 5 runs (150 to 151 atoms): 22 to 31 s each on one H200.", "r²SCAN relaxation, 3 runs (150 atoms): 12 to 24 s each on one H200."]}